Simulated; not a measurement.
{"material": "amorphous Si₇₂Al₂₈ oxide", "family": "silicate, aluminate and oxynitride glasses", "design": {"Al": 28, "Mg": 0, "Sr": 0, "La": 0, "Y": 0, "Sc": 0, "Ta": 0, "Ti": 0, "nitrogen": 0}, "nominal_atomic_percent": {"Si": 25.18, "Al": 9.79, "O": 65.03}, "method": "One small cell of this glass, which a learned potential quenched from the melt. r²SCAN in the DFT code relaxed the atoms without spin, in a cell whose volume the potential had set, and HSE06 was run on the result. A gap lies between a cell's highest filled and lowest empty levels at Γ, so tail and defect states count. The formation energy is from the elements' crystals and O₂ and N₂ molecules, with no correction. The quench is many orders of magnitude faster than any real melt's, and the glass has no hydrogen or pores, so a deposited film may be denser or lighter. This composition may crystallise or unmix when it is really melted.", "check_against_measurements": "None of these values has been checked against measurements.", "atoms_in_the_cell": {"Al": 8, "O": 52, "Si": 20}, "shows_crystalline_order": false, "formation_energy_ev_per_atom": -2.941, "r2scan_gap_ev": 4.845, "hse06_gap_ev": 5.967, "relaxation": {"converged": true, "steps": 5, "energy_change_ev": -0.079, "largest_force_left_ev_per_angstrom": 0.053}, "structure_from_the_learned_potential": {"cubic_cell_side_angstrom": 10.49, "positions_angstrom": {"Al": [[1.08, 6.639, 8.77], [5.404, 3.679, 6.439], [0.835, 4.558, 4.194], [6.294, 0.179, 10.089], [3.52, 5.636, 7.902], [6.135, 6.31, 8.173], [7.954, 1.501, 5.497], [0.051, 4.691, 1.49]], "O": [[8.922, 7.999, 9.604], [4.058, 4.891, 2.583], [4.745, 6.801, 4.272], [0.006, 3.542, 2.934], [4.942, 0.866, 9.246], [3.71, 0.723, 1.041], [0.945, 3.794, 0.346], [4.013, 4.106, 7.323], [2.96, 2.612, 9.731], [0.859, 9.237, 6.328], [6.711, 1.409, 0.778], [4.891, 5.837, 9.444], [7.905, 7.573, 1.501], [2.098, 6.872, 7.282], [7.564, 10.23, 8.993], [9.058, 3.503, 7.377], [7.517, 3.121, 9.442], [3.286, 8.502, 5.739], [6.814, 2.447, 6.743], [7.213, 6.051, 10.066], [3.704, 2.34, 3.028], [6.787, 7.841, 8.09], [6.66, 4.752, 7.469], [8.478, 2.512, 4.181], [0.565, 10.245, 0.591], [9.897, 0.862, 2.605], [5.728, 8.86, 5.512], [10.221, 5.754, 8.153], [2.302, 5.323, 9.239], [0.152, 4.649, 5.745], [0.707, 5.845, 2.796], [5.944, 9.151, 0.45], [8.566, 3.066, 1.492], [2.491, 10.482, 9.348], [5.406, 6.748, 1.557], [4.774, 6.682, 6.968], [6.4, 8.843, 3.09], [8.935, 8.85, 7.144], [9.378, 0.734, 6.189], [1.009, 3.445, 8.095], [6.129, 4.117, 0.896], [1.315, 7.21, 4.734], [4.43, 10.381, 3.568], [9.68, 5.868, 0.583], [2.469, 4.158, 4.445], [2.856, 7.336, 2.497], [0.063, 10.39, 8.498], [1.206, 8.154, 9.558], [1.946, 0.334, 2.875], [6.801, 0.53, 4.686], [5.116, 3.739, 4.756], [0.495, 8.685, 2.675]], "Si": [[1.801, 3.722, 9.495], [8.001, 8.79, 8.468], [8.543, 6.876, 0.174], [0.584, 10.277, 2.191], [7.571, 3.414, 7.877], [1.317, 7.354, 3.113], [3.527, 1.083, 9.939], [4.667, 7.682, 5.659], [5.841, 9.873, 4.226], [6.463, 8.259, 1.628], [10.048, 10.016, 6.99], [1.072, 9.76, 9.612], [9.299, 2.377, 2.836], [7.213, 2.889, 0.548], [5.804, 5.57, 0.295], [4.193, 6.46, 2.809], [3.481, 0.815, 2.622], [3.851, 3.746, 3.773], [1.814, 7.982, 6.071], [10.405, 4.388, 7.298]]}}, "structure_relaxed_by_dft": {"cubic_cell_side_angstrom": 10.49, "positions_angstrom": {"Al": [[1.061, 6.644, 8.752], [5.399, 3.666, 6.441], [0.849, 4.558, 4.206], [6.275, 0.185, 10.072], [3.505, 5.626, 7.886], [6.152, 6.313, 8.18], [7.959, 1.489, 5.501], [0.057, 4.691, 1.49]], "O": [[8.894, 8.02, 9.641], [4.071, 4.888, 2.578], [4.737, 6.796, 4.283], [0.019, 3.538, 2.928], [4.938, 0.898, 9.224], [3.72, 0.716, 1.022], [0.941, 3.814, 0.331], [4.011, 4.103, 7.32], [2.956, 2.616, 9.729], [0.844, 9.224, 6.344], [6.694, 1.404, 0.787], [4.896, 5.822, 9.443], [7.898, 7.565, 1.538], [2.079, 6.848, 7.255], [7.554, 10.244, 8.982], [9.062, 3.482, 7.374], [7.525, 3.111, 9.45], [3.279, 8.502, 5.736], [6.82, 2.451, 6.755], [7.203, 6.077, 10.076], [3.694, 2.346, 3.014], [6.78, 7.852, 8.099], [6.672, 4.751, 7.479], [8.502, 2.507, 4.193], [0.582, 10.243, 0.584], [9.905, 0.855, 2.605], [5.728, 8.87, 5.517], [10.216, 5.733, 8.16], [2.297, 5.332, 9.223], [0.15, 4.648, 5.748], [0.723, 5.846, 2.794], [5.951, 9.147, 0.438], [8.563, 3.055, 1.506], [2.493, 10.487, 9.323], [5.399, 6.756, 1.557], [4.776, 6.671, 6.959], [6.385, 8.851, 3.086], [8.943, 8.837, 7.17], [9.375, 0.724, 6.198], [1.023, 3.436, 8.083], [6.137, 4.115, 0.889], [1.308, 7.204, 4.731], [4.433, 10.393, 3.563], [9.662, 5.873, 0.608], [2.488, 4.183, 4.453], [2.861, 7.333, 2.511], [0.051, 10.404, 8.506], [1.193, 8.162, 9.526], [1.952, 0.336, 2.875], [6.799, 0.53, 4.676], [5.13, 3.723, 4.754], [0.508, 8.683, 2.663]], "Si": [[1.803, 3.717, 9.482], [7.998, 8.799, 8.479], [8.532, 6.888, 0.205], [0.599, 10.284, 2.183], [7.581, 3.417, 7.881], [1.32, 7.359, 3.118], [3.524, 1.089, 9.925], [4.665, 7.695, 5.665], [5.832, 9.879, 4.227], [6.462, 8.276, 1.627], [10.041, 10.011, 7.009], [1.073, 9.773, 9.597], [9.313, 2.367, 2.848], [7.219, 2.869, 0.553], [5.808, 5.565, 0.285], [4.193, 6.456, 2.814], [3.483, 0.815, 2.609], [3.858, 3.74, 3.773], [1.803, 7.979, 6.068], [10.411, 4.37, 7.302]]}}, "run_times": ["a learned potential's quench at 7 K/ps in LAMMPS, 4 melts to a run, 4 runs (398 to 403 atoms): 3,231 to 4,924 s each on 4 vCPUs (AMD EPYC).", "a learned potential's quench of 6 small cells in LAMMPS (80 atoms): 300 s on 4 vCPUs (AMD EPYC).", "r²SCAN relaxation, 6 runs (80 atoms): 15 to 39 s each on 16 vCPUs (AMD EPYC).", "r²SCAN single point, 6 runs (80 atoms): 5 to 17 s each on 16 vCPUs (AMD EPYC, Intel Xeon).", "HSE06 single point, 6 runs (80 atoms): 11 to 28 s each on 16 vCPUs (AMD EPYC, Intel Xeon)."]}